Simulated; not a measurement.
{"series": "Local modes of B_Ga–Ca_Ga in wurtzite GaN, by charge", "what_changes": "the charge", "about": "These values are gathered from the members' own records, and the series may have further members that aren't given here. A pair of members is compared in the methods that have both. The methods disagree on it if two put it in opposite orders, each by more than any stated margin, and it's otherwise too close to tell if one is within that margin. Signs are counted likewise. A percentage is null where the mean size is within the margin. Agreement between methods doesn't show that they're right.", "quantities": [{"quantity": "the harmonic wavenumber of the highest local vibrational mode of the defect's light atoms and their neighbours, in cm⁻¹", "methods_and_checks": ["Plane-wave PAW DFT in VASP, by finite displacements, in cells of 64 to 224 sites. Each method relaxes the defect itself, on one fixed lattice. A mode counts as local only outside the host's phonon bands, so a defect with none may still vibrate faster than one whose mode lies in a gap between them. Another method's value is for the mode that is highest in r²SCAN, though it may not be that method's own highest. It's r²SCAN's value times their ratio, which may be from a smaller cell or fewer k-points. A small v is a vacancy. For modes of heavier atoms, r²SCAN passed a check against 45 measured lines in semiconductors, with none in an oxide. It found no mode for one. Its harmonic values of the rest were 2.0% off on average and 9% at worst, and its changes between defects in one host were 8% off, with the right sign in 269 of the 270 that were over 3%. HSE06 was about 2% off, and PBEsol and RPBE 3 to 4% too low."], "members": [{"member": "-1", "note": "In r²SCAN it lies 46% above the host's phonon bands. The light atom with the largest share is B (62%), which is nearest to N at 1.46 Å and N at 1.56 Å. Its form may be metastable in r²SCAN.", "r²SCAN": 1083.0, "HSE06": 1100.0, "PBEsol": 1053.0}, {"member": "0", "note": "In r²SCAN it lies 52% above the host's phonon bands. The light atom with the largest share is B (61%), which is nearest to N at 1.44 Å and N at 1.54 Å.", "r²SCAN": 1127.0, "HSE06": 1146.0, "PBEsol": 1091.0, "RPBE": 1102.0}], "agreement": {"margin": 10.0, "all methods": {"on_each_member's_sign": {"agree": 2, "disagree": 0}, "on_each_pair's_order": {"agree": 1, "disagree": 0}}, "HSE06 against r²SCAN": {"on_each_member's_sign": {"agree": 2, "disagree": 0}, "on_each_pair's_order": {"agree": 1, "disagree": 0}, "mean_difference": 18.0, "mean_absolute_difference_as_percent_of_the_mean_size": 1.6, "mean_absolute_difference_in_changes_between_members_as_percent_of_their_mean_size": 4.5}, "PBEsol against r²SCAN": {"on_each_member's_sign": {"agree": 2, "disagree": 0}, "on_each_pair's_order": {"agree": 1, "disagree": 0}, "mean_difference": -33.0, "mean_absolute_difference_as_percent_of_the_mean_size": 3.0, "mean_absolute_difference_in_changes_between_members_as_percent_of_their_mean_size": 13.6}}}]}